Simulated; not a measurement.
{"formula": "Gd2GeAt2", "space_group": "P-3m1", "property": "band gap", "method": {"name": "HSE06, without phonons or spin–orbit coupling", "program": "dft", "known_error": "We have no test against measurement on compounds of Po or At, and in our tests on 56 of Tl, Pb or Bi, HSE06 without spin–orbit coupling missed the measured gap by 0.5 eV on average, and was usually too wide."}, "notes": ["HSE06 with spin–orbit coupling isn't set up here for magnets.", "Spin–orbit coupling, which is left out, may change this gap.", "The remaining notes are on the crystal's structure and ground state.", "Nearly all the compounds of At from which the hull is built are copies of like elements' compounds, so a missing competing phase is likelier than usual.", "Spin–orbit coupling, left out unless a result names it, is strong in At. In our r²SCAN tests it raised four astatides' formation energies by 0.2 eV per At atom, lowered KAtF₄'s by as much, and narrowed the astatides' gaps by up to 0.9 eV.", "r²SCAN+rVV10 can choose the wrong magnetic order, or give one to a crystal that really has none."], "caution": "The crystal's structure or ground state is in some doubt; see the notes after the results.", "structure": {"cell": {"a": 4.287, "c": 10.907}, "sites": [["Gd", "2d", "1/3", "2/3", 0.1436], ["Ge", "1a", 0, 0, 0], ["At", "2d", "1/3", "2/3", 0.6614]], "relaxed_in": "r²SCAN+rVV10", "starting_structure": "a guess, made by putting other elements into another crystal's structure, with its cell estimated from like compounds, by learned potentials and a fit to DFT's volumes"}, "values": {"band_gap_eV": 0.49, "gap_type": "indirect", "valence_top_at": "Γ", "conduction_bottom_at": "M", "least_direct_gap_eV": 0.9, "least_direct_gap_at": "M", "band_gap_with_spin_orbit_eV": null}, "ground_state": {"method": "r²SCAN+rVV10", "program": "dft", "energy_above_hull_meV_per_atom": 0, "band_gap_eV": 0.35, "band_gap_with_spin_orbit_eV": 0.0, "magnetic_order": "antiferromagnetic"}, "notes_on_the_results": {"notes": ["The remaining notes are on the crystal's structure and ground state.", "One compound that might be among its lowest competing phases, Gd₄GeAt₆ (structure by analogy, space group C2/c, with 44 atoms in its primitive cell), went uncalculated, so the energy above the hull may be too low."]}, "run_times": {"this_property": ["HSE06 single point with band energies, 2 runs (5 atoms, 50 k-points, bands at 3 k-points, spin-polarised): 51 to 72 s each on 16 vCPUs.", "PBEsol+U single point, 2 runs (5 atoms, 36 k-points, spin-polarised): 17 to 21 s each on 4 vCPUs (Intel Xeon).", "PBEsol+U search for the lowest filling of the orbitals (5 atoms, 36 k-points, spin-polarised, light settings): 26 s on 4 vCPUs (Intel Xeon).", "Together these used 37 vCPU-minutes."]}}